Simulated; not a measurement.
{"formula": "Cs2LiTiSb2", "space_group": "Ibam", "property": "magnetic ground state among collinear orders", "method": {"name": "r²SCAN+rVV10", "program": "dft", "known_error": "On insulators without a U in our tests, it told rightly whether a magnet has a net moment or is an antiferromagnet in 124 of 135, missed measured ordered moments by 0.4 μB on average, and gave an order to 9 of 22 that really have none. Its competing phases and elements may have used any of our builds. Put on one zero, their energies agreed within 0.13 meV per atom in nine of ten, but about one magnetic run in fifty ended in another state."}, "notes": ["The moments are spins alone, and a site's is that within a sphere whose radius is about 0.4 of its atom's shortest bond.", "The values with spin–orbit coupling rest on a further run, with no atom moved and the spins started along c. All the others leave it out.", "Without a U, the gap in r²SCAN+rVV10 of a compound with moments on an open d shell can be several times too narrow."], "caution": "Some of these results are doubtful; see the notes after them.", "structure": {"cell": {"a": 7.011, "b": 17.256, "c": 6.854}, "sites": [["Cs", "8j", 0.2232, 0.1789, 0], ["Li", "4a", 0, 0, 0.25], ["Ti", "4b", 0.5, 0, 0.25], ["Sb", "8j", 0.2287, 0.4157, 0]], "relaxed_in": "r²SCAN+rVV10", "starting_structure": "a guess, made by putting other elements into another crystal's structure, and relaxing or resizing it with learned potentials"}, "values": {"magnetic_order": "antiferromagnetic", "kind_of_order_is_decided_in_this_method": true, "net_moment_μB_per_formula_unit": 0.0, "site_moments_μB": {"Ti": [0.96, -0.96], "Sb": [0.05, -0.05]}, "with_spin_orbit": {"sizes_of_spin_moments_μB": {"Ti": 0.97}}, "without_it_on_the_same_k_points": {"sizes_of_spin_moments_μB": {"Ti": 0.96}}, "list_of_orders": [{"order": "the ground state's order (spins opposed in none of the Ti–Ti pairs at 3.43 Å, all at 7.01 Å and half at 9.31 Å)", "energy_meV_per_magnetic_atom": -1.8}, {"order": "spins opposed in none of the Ti–Ti pairs at 3.43 Å, none at 7.01 Å and all at 9.31 Å", "energy_meV_per_magnetic_atom": 0.0}, {"order": "parallel spins", "energy_meV_per_magnetic_atom": 0}, {"order": "spins opposed in half of the Ti–Ti pairs at 3.43 Å, none at 7.01 Å and half at 9.31 Å (0.7 μB on Ti)", "energy_meV_per_magnetic_atom": 195}, {"order": "spins opposed in all of the Ti–Ti pairs at 3.43 Å, none at 7.01 Å and all at 9.31 Å (0.5 μB on Ti)", "energy_meV_per_magnetic_atom": 274}]}, "ground_state": {"method": "r²SCAN+rVV10", "program": "dft", "energy_above_hull_meV_per_atom": 0}, "notes_on_the_results": {"notes": ["By their coarse meshes of k-points, the list's energies can be several meV off.", "Spins are parallel out to 6.85 Å, and opposed in all of the Ti–Ti pairs at 7.01 Å and in all at 7.80 Å. The spins form alternating (110) layers, 6.5 Å apart.", "This is the lowest state found from ten collinear starts. The list's distances and energies, per Ti, are from rougher runs with fewer k-points, on the structure relaxed from parallel spins. With the full k-points, and relaxed only where that promised a gain, this state lies 1.8 meV per Ti below parallel spins. Relaxing this order promised next to no gain, so its structure is the one to which the parallel start relaxed. The list leaves out further states, from +196 up. In the list, the state at +195 is a metal."]}}